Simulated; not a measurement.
{"material": "P6₃/mmc Tm(10-11) on I4/mmm Ca₄Bi₂O(001)", "family": "metals on semiconductors and insulators", "design": {"substrate": "Ca4Bi2O", "film": "Tm", "fit": 1}, "method": "One abrupt interface between two stoichiometric slabs in vacuum, at 0 K, with the film strained to the substrate. Indices are on the axes of each space group's standard setting. Each crystal was relaxed beforehand in r²SCAN+rVV10 in VASP. The learned potential PET-MAD ranked its faces and endings, and with D3 chose the arrangement, and but for magnetic metals and some other magnets set the film's thinning and inner displacements and each slab's far face, which DFT holds as they are. r²SCAN+rVV10 in our DFT code (PAW, 480 eV, dipole correction) relaxed up to 6 Å on each side of the interface, and the same atoms of each slab alone, for up to three pairs of endings. The values are those of the pair with the highest work of separation less the cost of its two cuts, which is the potential's less what the bare slabs gain in DFT. Band edges are those of the unstrained bulk crystals in HSE06, plus any spin–orbit shift from r²SCAN in VASP, lined up by the atoms' potentials in each slab's middle, and followed to the interface along any field there.", "check_against_measurements": {"summary": "The barriers were compared with published measurements on 249 pairs, whatever face was measured and with a pair's two barriers related by its measured gap, and were 0.45 eV off for electrons and 0.53 for holes (root mean square), with the largest misses on wide gaps. Their differences between two substrates under one metal beat predicting none, though for electrons only narrowly without the gaps of over 5 eV, but those between two metals on one substrate didn't: they were 0.44 eV off against 0.38, though 70% of those measured at 0.2 eV or more had the right sign. The works were compared with those of 62 pairs, mostly from liquid drops on ceramics or glass and then raised by 28% (the median by which the solid metals' calculated surface energies exceed their liquids' measured surface tensions), and were 0.76 J/m² too high on average, most of all on nitrides, SiC and diamond, and their differences were worse than predicting none (1.04 against 0.54 J/m²). The dipole is unchecked. Where two metals' barriers were calculated to differ by 0.65 eV or more, the measured difference was typically a third of that, so a ranking of metals is the calculation's, and may not hold in real contacts. The 25 electron barriers that were calculated at 0.6 eV or less, with 1.5 eV or more for holes, were 0.5 eV too low on average. About a fifth of the library was added after this comparison: most of its magnets, ordered alloys and semimetals, every crystal of over 24 atoms, and those with Pr, Nd or a noble gas. Eleven electron barriers with those metals, seven of them Cr's, were then 0.77 eV off, or 0.43 without Cr on BN, which was 2.2 eV too low. Three more were stopped unfinished.", "properties": {"electron barrier": {"bar": "missed, with an error in a change of substrate of 0.63 eV, against a bar of 0.40 and 1.31 for predicting no change", "least_change_taken_as_resolved": "0.65 eV"}, "hole barrier": {"bar": "missed, with an error in a change of substrate of 0.80 eV, against a bar of 0.40 and 1.71 for predicting no change", "least_change_taken_as_resolved": "0.8 eV"}}, "failed": {"a barrier's change between two metals on one substrate": "an error of 0.44 eV, against a bar of 0.40 and 0.38 for predicting no change", "work of separation": "an error in a change of 1.04 J/m², against a bar of 0.45 and 0.54 for predicting no change"}}, "known_limit": "Against measurements of liquid metals on crystals with a gap, this method's works of separation did worse than predicting no change. They are those of ideal, clean faces, and can be many times the measured ones, above all on diamond, SiC and nitrides. Where our DFT code holds a lanthanide's 4f shell in the core, it uses pslibrary's PAW files with an added f projector. That projector was set by agreement with VASP, so a repeat in VASP isn't wholly independent. Our DFT code often warns that a k-mesh, which is shifted off Γ, lacks the crystal's symmetry. For 107 bulk crystals with that warning, the HSE06 gaps were within 0.1 eV of VASP's. Its effect on the slabs is untested.", "warnings": ["The 4f electrons of Tm are held in the core, as for a trivalent atom, by pslibrary's PAW files with an added f projector that was set by agreement with VASP.", "Nothing tests how far the two crystals would react in time, or whether this interface could be grown. Other faces, endings or oxygen contents can give very different values."], "caution": "Some of these results are doubtful; see the notes after them.", "substrate": {"formula": "Ca4Bi2O", "space_group": "I4/mmm", "lattice_lengths_A": [4.722, 4.722, 16.466], "face": "(001)", "cells_in_the_ending": 1, "outer_planes_before_relaxing": "Ca, Bi at 0.4 Å, Ca₂O at 2.7 Å", "on_the_relaxed_bare_face": "each element's outermost atom lies at a depth of 0.0 Å for Ca, 0.2 Å for Bi and 2.5 Å for O", "hse06_gap_eV": 0.92, "r2scan_rvv10_gap_without_spin_orbit_coupling_eV": 1.15, "spin_orbit_coupling_included": true, "bare_ionisation_energy_eV": 3.52, "bare_electron_affinity_eV": 2.6}, "film": {"formula": "Tm", "space_group": "P6_3/mmc", "lattice_lengths_A": [3.548, 3.548, 5.491], "face": "(10-11)", "cells_in_the_ending": 1, "outer_planes_before_relaxing": "Tm, Tm at 0.4 Å, Tm at 2.7 Å", "note": "The lattice lengths are the unstrained crystal's, and the bare levels the strained film's.", "bare_work_function_eV": 3.35}, "fit": "3 cells of Tm(10-11) on 3 of Ca₄Bi₂O(001), with [2-1-1-3] along [1-10], in 66.9 Å² and 93 atoms; the film is strained by +2.9% and −2.9% in the plane and +0.0% along its normal", "values": {"electron_barrier_eV": -0.03, "hole_barrier_eV": 0.95, "work_of_separation_J_per_m2": 1.16, "shortest_distance_across_A": 3.39, "interface_dipole_eV": 0.78}, "standard_errors": {"electron_barrier_eV": 0.2, "hole_barrier_eV": 0.2, "interface_dipole_eV": 0.2}, "definitions": {"electron_barrier_eV": "The substrate's conduction edge less the Fermi level.", "hole_barrier_eV": "The Fermi level less the substrate's valence edge.", "work_of_separation_J_per_m2": "The energy to part the interface into two relaxed slabs, with the film still strained.", "shortest_distance_across_A": "The shortest distance between an atom of the substrate and one of the film.", "interface_dipole_eV": "How far joining raises the film's levels against the substrate's, from where a common vacuum level puts them.", "standard_errors": "Rough allowances for tied endings, a field in a slab, charge in r²SCAN's bands or a semimetal's gap on the k-mesh. They aren't statistical, and leave out the method's own error."}, "search": ["the learned potential PET-MAD, with D3's dispersion, relaxed 32 placings, and has a work of separation of 1.31 J/m² for this one", "Ca₄Bi₂O ends, before relaxing and in one cell of its face, in Ca, Bi at 0.4 Å, Ca₂O at 2.7 Å", "Tm ends, before relaxing and in one cell of its face, in Tm, Tm at 0.4 Å, Tm at 2.7 Å", "the potential has no spin, and was given Y in place of Tm"], "other_endings": [], "bonding": "shortest distance across 3.39 Å (Tm–Ca, the film's atom first); contacts within 1.17 times their covalent radii and 0.7 Å of both atoms' shortest: Tm–Ca 15.0 per nm² at 3.39–3.99 Å, Tm–Bi 9.0 per nm² at 3.41–3.71 Å", "structure": {"cell_A": [[4.722, 4.722, 0.0], [-9.444, 4.722, 0.0], [0.0, 0.0, 50.4]], "symbols": "Ca Bi Ca Ca O Bi Ca Ca Bi Ca Ca O Bi Ca Ca Bi Ca Ca O Bi Ca Ca Bi Ca Ca O Bi Ca Ca Bi Ca Ca O Bi Ca Ca Bi Ca Ca O Bi Ca Ca Bi Ca Ca O Bi Ca Ca Bi Ca Ca O Bi Ca Ca Bi Ca Ca O Bi Ca Tm Tm Tm Tm Tm Tm Tm Tm Tm Tm Tm Tm Tm Tm Tm Tm Tm Tm Tm Tm Tm Tm Tm Tm Tm Tm Tm Tm Tm Tm", "substrate_atoms": 63, "positions_from_the_learned_potential_A": [[-4.72, 4.72, 7.33], [-2.37, 7.08, 7.48], [-2.36, 4.72, 9.86], [-4.72, 7.08, 9.86], [-4.72, 4.72, 9.79], [-2.36, 7.08, 12.18], [-4.72, 4.72, 12.55], [-2.36, 7.08, 15.41], [-4.72, 4.72, 15.78], [-4.72, 7.08, 18.09], [-2.36, 4.72, 18.09], [-2.36, 7.08, 18.09], [-4.72, 4.72, 20.41], [-2.36, 7.08, 20.78], [-4.72, 4.72, 23.64], [-2.36, 7.08, 24.01], [-2.35, 4.72, 26.24], [-4.71, 7.11, 26.26], [-4.7, 4.73, 26.34], [-2.29, 7.15, 28.8], [-4.63, 4.8, 28.73], [4.72, 4.72, 7.33], [2.36, 2.36, 7.48], [-7.09, 4.72, 9.86], [-0.0, 2.36, 9.86], [-4.72, 9.44, 9.79], [2.36, 2.36, 12.18], [0.0, 0.0, 12.55], [2.36, 2.36, 15.41], [0.0, 0.0, 15.78], [-0.0, 2.36, 18.09], [-7.08, 4.72, 18.09], [2.36, 2.36, 18.09], [0.0, 0.0, 20.41], [2.36, 2.36, 20.78], [0.0, 0.0, 23.64], [2.36, 2.36, 24.01], [-7.08, 4.73, 26.3], [-0.01, 2.34, 26.28], [-4.72, 9.44, 26.36], [2.36, 2.37, 28.65], [-9.42, 4.72, 28.9], [-0.0, 4.72, 7.33], [-2.37, 2.36, 7.48], [2.36, 4.72, 9.86], [-0.0, 7.08, 9.86], [-0.0, 4.72, 9.79], [-2.36, 2.36, 12.18], [-0.0, 4.72, 12.55], [-2.36, 2.36, 15.41], [-0.0, 4.72, 15.78], [-0.0, 7.08, 18.09], [2.36, 4.72, 18.09], [-2.36, 2.36, 18.09], [-0.0, 4.72, 20.41], [-2.36, 2.36, 20.78], [-0.0, 4.72, 23.64], [-2.36, 2.36, 24.01], [2.35, 4.71, 26.31], [0.01, 7.08, 26.31], [-0.02, 4.71, 26.38], [-2.41, 2.31, 28.74], [-0.11, 4.66, 28.85], [-3.05, 7.11, 43.07], [-4.88, 4.17, 42.65], [-7.29, 4.73, 40.41], [-4.36, 6.45, 39.96], [-5.19, 3.9, 37.57], [-3.82, 8.77, 37.14], [-4.67, 6.16, 34.76], [-1.73, 7.88, 34.37], [-4.19, 8.38, 32.26], [-6.24, 5.51, 31.64], [0.1, 0.81, 43.07], [-6.46, 7.31, 42.65], [0.58, 3.15, 40.41], [3.51, 4.87, 39.96], [-6.77, 7.05, 37.57], [-0.67, 2.47, 37.14], [3.2, 4.68, 34.79], [1.42, 1.67, 34.36], [-0.89, 2.2, 31.86], [2.04, 4.02, 31.59], [-1.48, 3.96, 43.07], [1.41, 5.74, 42.65], [-1.0, 6.3, 40.41], [-2.79, 3.3, 39.96], [1.1, 5.47, 37.57], [-2.24, 5.62, 37.14], [-3.06, 3.05, 34.65], [-0.19, 4.79, 34.21], [-2.69, 5.34, 31.83], [-4.51, 2.44, 31.49]], "relaxed_positions_A": [[-4.72, 4.72, 7.33], [-2.37, 7.08, 7.48], [-2.36, 4.72, 9.86], [-4.72, 7.08, 9.86], [-4.72, 4.72, 9.79], [-2.36, 7.08, 12.18], [-4.72, 4.72, 12.55], [-2.36, 7.08, 15.41], [-4.72, 4.72, 15.78], [-4.72, 7.08, 18.09], [-2.36, 4.72, 18.09], [-2.36, 7.08, 18.09], [-4.72, 4.72, 20.41], [-2.36, 7.08, 20.78], [-4.72, 4.72, 23.64], [-2.36, 7.08, 24.01], [-2.35, 4.73, 26.27], [-4.71, 7.12, 26.28], [-4.7, 4.74, 26.29], [-2.28, 7.15, 28.8], [-4.62, 4.82, 28.76], [4.72, 4.72, 7.33], [2.36, 2.36, 7.48], [-7.09, 4.72, 9.86], [-0.0, 2.36, 9.86], [-4.72, 9.44, 9.79], [2.36, 2.36, 12.18], [0.0, 0.0, 12.55], [2.36, 2.36, 15.41], [0.0, 0.0, 15.78], [0.0, 2.36, 18.09], [-7.08, 4.72, 18.09], [2.36, 2.36, 18.09], [0.0, 0.0, 20.41], [2.36, 2.36, 20.78], [0.0, 0.0, 23.64], [2.36, 2.36, 24.01], [-7.08, 4.74, 26.33], [-0.02, 2.33, 26.32], [-4.72, 9.44, 26.24], [2.35, 2.36, 28.66], [-9.43, 4.7, 28.99], [-0.0, 4.72, 7.33], [-2.37, 2.36, 7.48], [2.36, 4.72, 9.86], [-0.0, 7.08, 9.86], [-0.0, 4.72, 9.79], [-2.36, 2.36, 12.18], [0.0, 4.72, 12.55], [-2.36, 2.36, 15.41], [0.0, 4.72, 15.78], [0.0, 7.08, 18.09], [2.36, 4.72, 18.09], [-2.36, 2.36, 18.09], [0.0, 4.72, 20.41], [-2.36, 2.36, 20.78], [0.0, 4.72, 23.64], [-2.36, 2.36, 24.01], [2.36, 4.69, 26.34], [0.01, 7.08, 26.34], [-0.02, 4.71, 26.35], [-2.4, 2.31, 28.78], [-0.09, 4.66, 28.89], [-3.1, 7.07, 42.8], [-4.93, 4.14, 42.38], [-7.34, 4.7, 40.14], [-4.41, 6.42, 39.69], [-5.24, 3.87, 37.3], [-3.87, 8.74, 36.86], [-4.72, 6.12, 34.62], [-1.74, 7.86, 34.28], [-4.17, 8.42, 32.27], [-6.19, 5.54, 31.67], [0.04, 0.78, 42.8], [-6.51, 7.28, 42.38], [0.53, 3.12, 40.14], [3.46, 4.84, 39.69], [-6.82, 7.02, 37.3], [-0.72, 2.44, 36.86], [3.16, 4.67, 34.68], [1.36, 1.65, 34.27], [-0.9, 2.15, 31.87], [2.09, 3.99, 31.64], [-1.53, 3.93, 42.8], [1.36, 5.71, 42.38], [-1.05, 6.27, 40.14], [-2.84, 3.27, 39.69], [1.05, 5.44, 37.3], [-2.3, 5.59, 36.86], [-3.09, 3.03, 34.52], [-0.22, 4.78, 34.04], [-2.72, 5.34, 31.81], [-4.51, 2.5, 31.55]], "largest_force_eV_per_A": 0.034}, "notes_on_the_results": {"warnings": ["The Fermi level has reached r²SCAN's own conduction band, whose carriers hold it back, so the barriers are less sure. The edges are read just behind the relaxed atoms.", "A negative barrier's size isn't reliable, since the edges were corrected after the charge had settled, and the k-mesh misses the band's extremum. It means that there is little or no barrier, and that the other is about the gap."]}, "run_times": ["structure search with the learned potential PET-MAD and D3 (93 atoms): 98 s on 16 vCPUs (AMD EPYC).", "r²SCAN+rVV10 potentials and edges of a bulk crystal in our DFT code (7 atoms): 9 s on 16 vCPUs (Intel Xeon).", "HSE06 band edges of a bulk crystal in our DFT code (7 atoms): 7 s on 16 vCPUs (AMD EPYC).", "r²SCAN+rVV10 relaxation of a slab in our DFT code, 3 runs (30 to 93 atoms): 64 to 417 s each on 16 vCPUs (AMD EPYC, Intel Xeon).", "r²SCAN+rVV10 single point of a slab in our DFT code, 3 runs (30 to 93 atoms): 51 to 328 s each on 16 vCPUs (AMD EPYC)."]}